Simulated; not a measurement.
{"formula": "Ta4Ir2N", "space_group": "Fd-3m", "property": "plasma frequency and Fermi velocity", "method": {"name": "r²SCAN", "program": "The DFT code and BoltzTraP2 26.3.1", "known_error": "In our tests on 28 metals, its plasma frequencies missed the measured ones by 13% in the median and were mostly too high, most of all in the magnets Fe and FeSn, at 1.7 and 2.6 times the measured."}, "notes": ["BoltzTraP2 interpolated the bands from 328 irreducible k-points. The sums over the Fermi surface are at 300 K, without spin–orbit coupling. The plasma frequency is Drude's, unscreened. All electrons are taken to have one mean free path λ, which isn't calculated. Correlations that make electrons heavier are left out."], "structure": {"origin_choice": 2, "cell": {"a": 11.889}, "sites": [["Ta", "16c", 0, 0, 0], ["Ta", "48f", 0.4396, 0.125, 0.125], ["Ir", "32e", 0.2159, 0.2159, 0.2159], ["N", "16d", 0.5, 0.5, 0.5]], "relaxed_in": "r²SCAN", "starting_structure": "a guess, made by putting other elements into another crystal's structure, and relaxing or resizing it with learned potentials"}, "values": {"plasma_frequency_eV": 2.57, "rms_fermi_velocity_1e5_m_per_s": 2.18, "resistivity_times_mean_free_path_1e-16_ohm_m2": 18.8}, "ground_state": {"method": "r²SCAN", "program": "dft", "energy_above_hull_meV_per_atom": 35, "magnetic_order": "none"}, "notes_on_the_results": {"notes": ["On their own k-mesh, these sums have 0.80 states per eV and atom at the Fermi level."]}, "run_times": {"this_property": ["r²SCAN single point with band energies, 9 runs (28 atoms, 5×5×5 k-mesh): from 12 s (bands at 16 k-points) to 1.9 min (bands at 320 k-points) on 16 vCPUs (Intel Xeon), summing to 10 min.", "BoltzTraP2, band interpolation and Boltzmann transport, 5 runs (28 atoms, 16 bands): from 3 s (16 irreducible k-points) to 9 s (328 irreducible k-points) on 4 vCPUs (Intel Xeon), summing to 24 s.", "Together these used 2.8 vCPU-hours."]}}